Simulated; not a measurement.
{"formula": "BiIrF8", "space_group": "P2_1/m", "property": "orbital make-up of the electronic states", "method": {"name": "r²SCAN+rVV10, with Löwdin's projections of the states", "program": "our DFT code", "known_error": "In our tests on 61 crystals, our DFT code and VASP agreed within 0.05 eV on a centre and 1 point on a share nine times in ten, but another choice of orbitals often changes a share by 10 to 60% of itself, and typically moves a centre by 0.1 eV, or by 0.3 for an early metal's d and 0.7 for a metal's p."}, "notes": ["Our DFT code projects the states on free atoms' orbitals, made orthogonal by Löwdin's method, and our own script averages over energy, so counts and shares are approximate.", "A shell's centre is the mean energy of the middle 80% of its filled states, over all its element's atoms, and its marks are the means around their 10% and 90% points. Its count includes its share of the bonds, so a formally empty shell has one too.", "What a shell has below the lowest energy that is counted, as in the 2s bands of N, O and F, is left out, so its count can be short.", "Energies are from the valence-band top, and states are counted down to −12 eV, or −17 for Bi 6s. A shell may have gaps between its marks, so its centre is a mean and needn't be a level. Weight in a distant band can pull a mark far out, and the centre too.", "The shares of the highest filled and the lowest empty state are means over any states that are degenerate with them. Those within 0.3 eV can differ, since a flatter band nearby can outweigh that state.", "The rest of the states lies in shells that aren't named, such as most elements' outer s, or in no orbital, as between the atoms. Most metals' empty p shells aren't projected on, so their neighbours' counts and shares take in part of that weight.", "These states are calculated without spin–orbit coupling, which would split Bi 6p and Ir 5d.", "The remaining notes are on the crystal's structure and ground state.", "Without a U, the gap in r²SCAN+rVV10 of a compound with moments on an open d shell can be several times too narrow.", "The magnetic orders were compared without spin–orbit coupling, which is strong on Ir, and can change which is lowest.", "r²SCAN+rVV10 can choose the wrong magnetic order, or give one to a crystal that really has none."], "values": {"filled_shells": {"Bi 6s": {"electrons_per_atom": 1.9, "centre_eV": -7.89, "lower_mark_eV": -10.2, "upper_mark_eV": -1.5}, "Bi 6p": {"electrons_per_atom": 0.9, "centre_eV": -4.68, "lower_mark_eV": -7.0, "upper_mark_eV": -2.1}, "Ir 5d": {"electrons_per_atom": 6.0, "centre_eV": -4.71, "lower_mark_eV": -7.6, "upper_mark_eV": -0.3}, "F 2p": {"electrons_per_atom": 5.5, "centre_eV": -3.98, "lower_mark_eV": -6.7, "upper_mark_eV": -2.1}}, "shares_within_0.3_eV_of_the_valence_band_top_percent": {"Ir 5d": 56, "F 2p": 41, "Bi 6p": 1, "Bi 6s": 1, "the rest": 1}, "shares_within_0.3_eV_of_the_conduction_band_bottom_percent": {"Ir 5d": 61, "F 2p": 37, "the rest": 1}, "shares_of_the_highest_filled_state_percent": {"Ir 5d": 55, "F 2p": 41, "Bi 6s": 1, "Bi 6p": 1, "the rest": 1}, "shares_of_the_lowest_empty_state_percent": {"Ir 5d": 62, "F 2p": 36, "the rest": 1}}, "structure": {"cell": {"a": 6.268, "b": 6.779, "c": 7.02, "beta": 106.42}, "sites": [["Bi", "2e", 0.0719, 0.25, 0.4335], ["Ir", "2e", 0.6986, 0.25, 0.8106], ["F", "2e", 0.445, 0.25, 0.8993], ["F", "2e", 0.5038, 0.25, 0.5486], ["F", "2e", 0.8947, 0.25, 0.0759], ["F", "2e", 0.9732, 0.25, 0.729], ["F", "4f", 0.1996, 0.5368, 0.6063], ["F", "4f", 0.2906, 0.0229, 0.1928]], "relaxed_in": "r²SCAN+rVV10", "starting_structure": "a guess, made by putting other elements into another crystal's structure, and relaxing or resizing it with learned potentials"}, "ground_state": {"method": "r²SCAN+rVV10", "program": "our DFT code", "energy_above_hull_meV_per_atom": 8, "magnetic_order": "antiferromagnetic"}, "run_times": {"this_property": ["Our DFT code, r²SCAN+rVV10 single point with density of states (20 atoms, 5×5×5 k-mesh, 648-point k-mesh for the density of states, spin-polarised): 2.8 min on 16 vCPUs (AMD EPYC)."]}}